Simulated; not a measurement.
{"formula": "SrB2Se4", "space_group": "R-3", "property": "orbital make-up of the electronic states", "method": {"name": "r²SCAN+rVV10, with Löwdin's projections of the states", "program": "our DFT code", "known_error": "In our tests on 61 crystals, our DFT code and VASP agreed within 0.05 eV on a centre and 1 point on a share nine times in ten, but another choice of orbitals often changes a share by 10 to 60% of itself, and typically moves a centre by 0.1 eV, or by 0.3 for an early metal's d and 0.7 for a metal's p."}, "notes": ["Our DFT code projects the states on free atoms' orbitals, made orthogonal by Löwdin's method, and our own script averages over energy, so counts and shares are approximate.", "A shell's centre is the mean energy of the middle 80% of its filled states, over all its element's atoms, and its marks are the means around their 10% and 90% points. Its count includes its share of the bonds, so a formally empty shell has one too.", "Energies are from the valence-band top, and states are counted down to −17 eV. A shell may have gaps between its marks, so its centre is a mean and needn't be a level. Weight in a distant band can pull a mark far out, and the centre too.", "The shares of the highest filled and the lowest empty state are means over any states that are degenerate with them. Those within 0.3 eV can differ, since a flatter band nearby can outweigh that state.", "The rest of the states lies in shells that aren't named, such as most elements' outer s, or in no orbital, as between the atoms. Most metals' empty p shells aren't projected on, so their neighbours' counts and shares take in part of that weight.", "The empty d shell of Sr is projected on for the shares, and not for the counts.", "The d shell of Sr is wide enough to take in part of the neighbours' states, so its weight in the filled states can be too high.", "These states are calculated without spin–orbit coupling, which would split Se 4p.", "The remaining notes are on the crystal's structure and ground state.", "The gap in r²SCAN+rVV10 is typically 20 to 30% too narrow, by our tests."], "caution": "The crystal's structure or ground state is in some doubt; see the notes after the results.", "values": {"filled_shells": {"B 2p": {"electrons_per_atom": 2.3, "centre_eV": null, "lower_mark_eV": null, "upper_mark_eV": -1.5}, "Se 4p": {"electrons_per_atom": 4.5, "centre_eV": -2.14, "lower_mark_eV": -5.7, "upper_mark_eV": -0.4}}, "shares_within_0.3_eV_of_the_valence_band_top_percent": {"Se 4p": 94, "Sr 4d": 3, "B 2p": 1, "the rest": 2}, "shares_within_0.3_eV_of_the_conduction_band_bottom_percent": {"B 2p": 63, "Se 4p": 20, "Sr 4d": 9, "the rest": 9}, "shares_of_the_highest_filled_state_percent": {"Se 4p": 97, "Sr 4d": 1, "the rest": 2}, "shares_of_the_lowest_empty_state_percent": {"B 2p": 60, "Se 4p": 18, "Sr 4d": 13, "the rest": 9}}, "structure": {"cell": {"a": 9.148, "c": 22.025}, "sites": [["Sr", "3a", 0, 0, 0], ["Sr", "6c", 0, 0, 0.1947], ["B", "18f", 0.0343, 0.2178, 0.5832], ["Se", "18f", 0.0369, 0.2361, 0.4121], ["Se", "18f", 0.0507, 0.2815, 0.9074]], "relaxed_in": "r²SCAN+rVV10", "starting_structure": "a guess, made by putting other elements into another crystal's structure, and relaxing or resizing it with learned potentials"}, "ground_state": {"method": "r²SCAN+rVV10", "program": "our DFT code", "energy_above_hull_meV_per_atom": 53, "magnetic_order": "none"}, "notes_on_the_results": {"notes": ["Part of B 2p lies far down, among the s bands, which pull its lower mark down to −12.9 eV, and can pull its centre too, which comes out at −5.19 eV, so neither is given as a value.", "The remaining notes are on the crystal's structure and ground state.", "Another structure of this formula, one from our own calculations in space group Cccm, lies 52 meV per atom below the crystal."]}, "run_times": {"this_property": ["Our DFT code, r²SCAN+rVV10 single point with density of states, 2 runs (21 atoms, 4×4×4 k-mesh, 8×8×8 k-mesh for the density of states): 78 s to 1.7 min each on 16 vCPUs (Intel Xeon).", "Of these, the runs added for the analysis of the shells (methods run: r²SCAN+rVV10) used 27 vCPU-minutes.", "Of these, the runs added for the analysis of the band edges (methods run: r²SCAN+rVV10) used 21 vCPU-minutes.", "A calculation may also rest on runs that weren't added for it."]}}